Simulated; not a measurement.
{"series": "The (101) films of IrSi (MnP type) with both faces ending in Ir that, as cut, lies 0.21 Å above the next layer, of Si", "what_changes": "the thickness", "about": "These values are gathered from the members' own records, and the series may have further members that aren't given here. A pair of members is compared in the methods that have both. The methods disagree on it if two put it in opposite orders, each by more than any stated margin, and it's otherwise too close to tell if one is within that margin. Signs are counted likewise. A percentage is null where the mean size is within the margin. Agreement between methods doesn't show that they're right.", "quantities": [{"quantity": "the ballistic conductance per area along [010], in 1/(fΩ m²)", "methods_and_checks": ["Plane-wave DFT in VASP, for perfect, free-standing cuts through the crystal, relaxed in r²SCAN in their shortest repeat, and scaled to each other method's lattice. PBEsol+SOC has spin–orbit coupling. Sizes are nominal. The ballistic conductance counts the open channels at 300 K, and isn't a resistivity. It hasn't been checked against measurements."], "members": [{"member": "0.42 nm, of Ir4Si4", "note": "An atom moved by 0.7 Å from the ideal cut, so this has partly rebuilt itself, and may no longer have the named faces or the crystal's packing.", "r²SCAN": 0.579, "PBEsol": 0.6, "RPBE": 0.579, "PBEsol+SOC": 0.525}, {"member": "0.83 nm, of Ir8Si8", "note": "It has moments in r²SCAN, unlike the bulk in these runs. r²SCAN tends to overestimate a metal's moments, so they may be too large or spurious. The methods differ by over half on the largest moment, which is part of their spread.", "r²SCAN": 0.606, "PBEsol": 0.723, "RPBE": 0.695, "PBEsol+SOC": 0.709}, {"member": "1.25 nm, of Ir12Si12", "note": "It has moments in r²SCAN, unlike the bulk in these runs. r²SCAN tends to overestimate a metal's moments, so they may be too large or spurious. The methods differ by over half on the largest moment, which is part of their spread.", "r²SCAN": 0.591, "PBEsol": 0.631, "RPBE": 0.619, "PBEsol+SOC": 0.654}, {"member": "1.66 nm, of Ir16Si16", "note": "It has moments in r²SCAN, unlike the bulk in these runs. r²SCAN tends to overestimate a metal's moments, so they may be too large or spurious. The methods differ by over half on the largest moment, which is part of their spread.", "r²SCAN": 0.618, "PBEsol": 0.64, "RPBE": 0.633, "PBEsol+SOC": 0.651}], "agreement": {"margin": 0.02, "all methods": {"on_each_member's_sign": {"agree": 4, "disagree": 0}, "on_each_pair's_order": {"agree": 2, "disagree": 0, "too_close_to_tell": 4}}, "PBEsol against r²SCAN": {"on_each_member's_sign": {"agree": 4, "disagree": 0}, "on_each_pair's_order": {"agree": 2, "disagree": 0, "too_close_to_tell": 4}, "mean_difference": 0.05, "mean_absolute_difference_as_percent_of_the_mean_size": 8.4, "mean_absolute_difference_in_changes_between_members_as_percent_of_their_mean_size": 231.8}, "RPBE against r²SCAN": {"on_each_member's_sign": {"agree": 4, "disagree": 0}, "on_each_pair's_order": {"agree": 2, "disagree": 0, "too_close_to_tell": 4}, "mean_difference": 0.033, "mean_absolute_difference_as_percent_of_the_mean_size": 5.5, "mean_absolute_difference_in_changes_between_members_as_percent_of_their_mean_size": 212.1}, "PBEsol+SOC against r²SCAN": {"on_each_member's_sign": {"agree": 4, "disagree": 0}, "on_each_pair's_order": {"agree": 2, "disagree": 0, "too_close_to_tell": 4}, "mean_difference": 0.0363, "mean_absolute_difference_as_percent_of_the_mean_size": 10.6, "mean_absolute_difference_in_changes_between_members_as_percent_of_their_mean_size": 379.5}}}, {"quantity": "the ballistic conductance per area along [10-1], in 1/(fΩ m²)", "methods_and_checks": ["Plane-wave DFT in VASP, for perfect, free-standing cuts through the crystal, relaxed in r²SCAN in their shortest repeat, and scaled to each other method's lattice. PBEsol+SOC has spin–orbit coupling. Sizes are nominal. The ballistic conductance counts the open channels at 300 K, and isn't a resistivity. It hasn't been checked against measurements."], "members": [{"member": "0.42 nm, of Ir4Si4", "note": "An atom moved by 0.7 Å from the ideal cut, so this has partly rebuilt itself, and may no longer have the named faces or the crystal's packing.", "r²SCAN": 0.404, "PBEsol": 0.421, "RPBE": 0.407, "PBEsol+SOC": 0.369}, {"member": "0.83 nm, of Ir8Si8", "note": "It has moments in r²SCAN, unlike the bulk in these runs. r²SCAN tends to overestimate a metal's moments, so they may be too large or spurious. The methods differ by over half on the largest moment, which is part of their spread.", "r²SCAN": 0.349, "PBEsol": 0.352, "RPBE": 0.35, "PBEsol+SOC": 0.358}, {"member": "1.25 nm, of Ir12Si12", "note": "It has moments in r²SCAN, unlike the bulk in these runs. r²SCAN tends to overestimate a metal's moments, so they may be too large or spurious. The methods differ by over half on the largest moment, which is part of their spread.", "r²SCAN": 0.257, "PBEsol": 0.265, "RPBE": 0.263, "PBEsol+SOC": 0.314}, {"member": "1.66 nm, of Ir16Si16", "note": "It has moments in r²SCAN, unlike the bulk in these runs. r²SCAN tends to overestimate a metal's moments, so they may be too large or spurious. The methods differ by over half on the largest moment, which is part of their spread.", "r²SCAN": 0.233, "PBEsol": 0.231, "RPBE": 0.233, "PBEsol+SOC": 0.268}], "agreement": {"margin": 0.008, "all methods": {"on_each_member's_sign": {"agree": 4, "disagree": 0}, "on_each_pair's_order": {"agree": 6, "disagree": 0}}, "PBEsol against r²SCAN": {"on_each_member's_sign": {"agree": 4, "disagree": 0}, "on_each_pair's_order": {"agree": 6, "disagree": 0}, "mean_difference": 0.0065, "mean_absolute_difference_as_percent_of_the_mean_size": 2.4, "mean_absolute_difference_in_changes_between_members_as_percent_of_their_mean_size": 10.2}, "RPBE against r²SCAN": {"on_each_member's_sign": {"agree": 4, "disagree": 0}, "on_each_pair's_order": {"agree": 6, "disagree": 0}, "mean_difference": 0.0025, "mean_absolute_difference_as_percent_of_the_mean_size": 0.8, "mean_absolute_difference_in_changes_between_members_as_percent_of_their_mean_size": 3.3}, "PBEsol+SOC against r²SCAN": {"on_each_member's_sign": {"agree": 4, "disagree": 0}, "on_each_pair's_order": {"agree": 6, "disagree": 0}, "mean_difference": 0.0165, "mean_absolute_difference_as_percent_of_the_mean_size": 10.9, "mean_absolute_difference_in_changes_between_members_as_percent_of_their_mean_size": 49.9}}}, {"quantity": "the excess energy over the bulk and any surplus element, for the nominal surface, as a mean of both faces, in J/m²", "methods_and_checks": ["Plane-wave DFT in VASP, for perfect, free-standing cuts through the crystal, relaxed in r²SCAN in their shortest repeat, and scaled to each other method's lattice. PBEsol+SOC has spin–orbit coupling. Sizes are nominal. The ballistic conductance counts the open channels at 300 K, and isn't a resistivity. It hasn't been checked against measurements."], "members": [{"member": "0.42 nm, of Ir4Si4", "note": "An atom moved by 0.7 Å from the ideal cut, so this has partly rebuilt itself, and may no longer have the named faces or the crystal's packing.", "r²SCAN": 1.96, "PBEsol": 2.08, "RPBE": 1.63}, {"member": "0.83 nm, of Ir8Si8", "note": "It has moments in r²SCAN, unlike the bulk in these runs. r²SCAN tends to overestimate a metal's moments, so they may be too large or spurious. The methods differ by over half on the largest moment, which is part of their spread.", "r²SCAN": 2.4, "PBEsol": 2.54, "RPBE": 1.98}, {"member": "1.25 nm, of Ir12Si12", "note": "It has moments in r²SCAN, unlike the bulk in these runs. r²SCAN tends to overestimate a metal's moments, so they may be too large or spurious. The methods differ by over half on the largest moment, which is part of their spread.", "r²SCAN": 2.4, "PBEsol": 2.54, "RPBE": 1.99}, {"member": "1.66 nm, of Ir16Si16", "note": "It has moments in r²SCAN, unlike the bulk in these runs. r²SCAN tends to overestimate a metal's moments, so they may be too large or spurious. The methods differ by over half on the largest moment, which is part of their spread.", "r²SCAN": 2.4, "PBEsol": 2.54, "RPBE": 1.98}], "agreement": {"margin": 0.03, "all methods": {"on_each_member's_sign": {"agree": 4, "disagree": 0}, "on_each_pair's_order": {"agree": 3, "disagree": 0, "too_close_to_tell": 3}}, "PBEsol against r²SCAN": {"on_each_member's_sign": {"agree": 4, "disagree": 0}, "on_each_pair's_order": {"agree": 3, "disagree": 0, "too_close_to_tell": 3}, "mean_difference": 0.135, "mean_absolute_difference_as_percent_of_the_mean_size": 5.9, "mean_absolute_difference_in_changes_between_members_as_percent_of_their_mean_size": 4.5}, "RPBE against r²SCAN": {"on_each_member's_sign": {"agree": 4, "disagree": 0}, "on_each_pair's_order": {"agree": 3, "disagree": 0, "too_close_to_tell": 3}, "mean_difference": -0.395, "mean_absolute_difference_as_percent_of_the_mean_size": 17.2, "mean_absolute_difference_in_changes_between_members_as_percent_of_their_mean_size": 21.2}}}]}